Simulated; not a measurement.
{"title": "O dissolved in Au, between its sites and at its vacancies", "series": ["Light impurities in Au, at vacancies", "Light impurities in Au, between the sites", "O in elemental metals, at vacancies", "O in elemental metals, between the sites"], "method": "Plane-wave PAW DFT in VASP 6.6.1, in a neutral periodic cell of the ideal crystal, of fixed size, with no spin–orbit coupling. The supercells have no spin, though PBEsol tested the guest's main structures for a moment. The learned potentials PET-MAD-S 1.6 and PET-OMat-S 1.0 proposed structures and shaped the optimiser's steps, and give none of the values. r²SCAN relaxed them with quicker settings: a coarse 2×2×2 k-mesh, a smearing of 0.2 eV, a cutoff of 400 eV, and softer PAW datasets, some with fewer semicore shells. Those also gave the guest's force constants, by central differences with the host held still. Its final energies are single points at 500 eV, with the recommended or harder datasets, on a 5×5×5 mesh in the coarse mesh's density (Harris's energy), extrapolated from a smearing of 0.1 eV to none. For those each structure was given any symmetry that it had within 0.1 Å, and stretched to those datasets' lattice, which was relaxed at 800 eV. r²SCAN+rVV10, PBEsol and RPBE gave single points at those structures on the coarse mesh, stretched to each one's own lattice (for r²SCAN+rVV10 only to first order, by the pressure), and take r²SCAN's correction for the mesh and its force constants. Each relaxed its own gases and elements.", "search": "Each potential relaxed the guest from starts all over the crystal and within 2.8 Å of each vacancy, and shook the lowest forms. r²SCAN screened the unlike low ones by single points, and relaxed the likeliest. A lower form can be missed, and the guest meets no other defect or guest. Twenty random cases were searched again, harder and from another seed but with the same potentials. They gave no lower interstitial, and one trap that was 0.04 eV lower. ", "definitions": "A solution energy is that of putting one guest atom in the crystal, in the lowest form found, and is positive where that costs energy. It's static unless it has the zero-point energies, of the guest and the gas alone. At a vacancy the guest may take the empty site or lie beside it, and the removed atom joins the host. A binding energy is that gained when an interstitial guest meets a vacancy that is already there. A solubility is the guests per host atom in equilibrium with 1 bar of each named gas, for an ideal gas and guests that don't meet. Above about −2 it only says how far the guest's activity must fall for the solution to be dilute, and any compound that the guest forms with the host would cap it. Values at a temperature count the guest's own harmonic vibrations and its equivalent places, but not the host's vibrations, expansion, melting or changes of phase, which can be worth a decade or two. A relaxation volume is the defect's swelling of the crystal at a fixed shape: the rise in the cell's pressure times its volume, over the bulk modulus for an even scaling of the perfect crystal. A free crystal's can differ much where the crystal is anisotropic or its atoms shift under pressure, and a small one even in sign. The strain energy is roughly what the even swelling would release, and hasn't been taken off.", "known_errors": "The main method was set against measurements of B, C, N or O in metals, few of which are the metals of chips: 4 heats of solution were off by 35% on average (0.32 eV, at worst 0.76, and 1 too high), and their changes between hosts by 29%, with the right sign in 3 of the 3 large ones; 3 heats of solution under −2 eV were off by 3% on average (0.18 eV, at worst 0.25, and 2 too high), and their changes between hosts by 15%, with the right sign in 2 of the 2 large ones; 3 solubilities were off by 1.6 decades on average (at worst 1.6, and 1 too high). That missed our marks for the heats of solution. Any other quantity here is unchecked. In tests, a still finer mesh moved solution and binding energies by up to 0.07 eV (6%) in eight cases, harder datasets at 600 eV by up to 0.04 eV (1%) in six, and a self-consistent density moved five solution energies by up to 0.03 eV (1%). Seventeen metals' vacancies were within 3% of a second program's. The fine mesh's own correction can be 0.6 eV (20 to 60%), so the other methods, which borrow it, aren't wholly independent. The cell's size wasn't tested. Relaxation volumes come from the coarse mesh, and were up to 12% off for five interstitials, and probably about 20% for copper's vacancy, though one doubtful test gave 50%.", "host": {"name": "Au", "structure": "face-centred cubic", "space_group": "Fm-3m (225)", "r²SCAN lattice constants, Å": [4.127, 4.127, 4.127], "r²SCAN bulk modulus, under a uniform stretch with no relaxation, GPa": 154, "supercell": "108 sites, about 12 Å or more from their images"}, "forms": {"as an interstitial": {"solution energy, eV": {"from O₂ gas": {"static": {"r²SCAN": 1.19, "r²SCAN+rVV10": 1.16, "PBEsol": 1.34, "RPBE": 1.49}, "with zero-point energies": {"r²SCAN": 1.21, "r²SCAN+rVV10": 1.18, "PBEsol": 1.36, "RPBE": 1.51}}, "from H₂O, leaving H₂": {"static": {"r²SCAN": 3.68, "r²SCAN+rVV10": 3.64, "PBEsol": 3.97, "RPBE": 3.85}, "with zero-point energies": {"r²SCAN": 3.45, "r²SCAN+rVV10": 3.41, "PBEsol": 3.74, "RPBE": 3.63}}}, "agreement": "r²SCAN, r²SCAN+rVV10, PBEsol and RPBE put the static solution energy from O₂ gas from 1.16 to 1.49 eV, a spread of 28% of r²SCAN's value.", "log₁₀ of the solubility in this form": {"under O₂": {"100 °C": {"r²SCAN": -20.5, "r²SCAN+rVV10": -20.0, "PBEsol": -22.4, "RPBE": -24.5}, "400 °C": {"r²SCAN": -13.2, "r²SCAN+rVV10": -13.0, "PBEsol": -14.3, "RPBE": -15.5}, "800 °C": {"r²SCAN": -9.8, "r²SCAN+rVV10": -9.6, "PBEsol": -10.5, "RPBE": -11.2}}, "under H₂O and H₂": {"100 °C": {"r²SCAN": -48.8, "r²SCAN+rVV10": -48.3, "PBEsol": -52.8, "RPBE": -51.3}, "400 °C": {"r²SCAN": -27.8, "r²SCAN+rVV10": -27.5, "PBEsol": -30.0, "RPBE": -29.2}, "800 °C": {"r²SCAN": -17.9, "r²SCAN+rVV10": -17.7, "PBEsol": -19.3, "RPBE": -18.7}}}, "r²SCAN's lowest form": {"form": "The guest lies 1.78 Å from the nearest site, which is one of Au.", "guest's nearest atoms' distances, Å": {"Au": [2.14, 2.14, 2.14, 2.14]}, "guest's Bader charge, e": -0.86, "guest's Bader volume, Å³": 9.5, "quanta of the guest's vibrations, meV": [47, 47, 47], "relaxation volume, Å³": 14.0, "strain energy of the fixed cell, eV": 0.05, "atoms around the guest (x y z from it, Å)": "Au 1.24 1.24 1.24; Au -1.24 -1.24 1.24; Au 1.24 -1.24 -1.24; Au -1.24 1.24 -1.24; Au 1.03 1.03 -3.10; Au -1.03 -1.03 -3.10; Au 1.03 -1.03 3.10; Au -1.03 1.03 3.10; Au -3.10 1.03 1.03; Au 3.10 -1.03 1.03; Au 1.03 -3.10 1.03; Au -1.03 3.10 1.03; Au -3.10 -1.03 -1.03; Au 3.10 1.03 -1.03; Au 1.03 3.10 -1.03; Au -1.03 -3.10 -1.03"}}, "at a vacancy": {"lone vacancy's formation energy, eV": {"r²SCAN": 0.42, "r²SCAN+rVV10": 0.59, "PBEsol": 0.65, "RPBE": 0.27}, "solution energy, with the making of the vacancy, eV": {"from O₂ gas": {"static": {"r²SCAN": 1.23, "r²SCAN+rVV10": 1.26, "PBEsol": 1.36, "RPBE": 1.42}, "with zero-point energies": {"r²SCAN": 1.24, "r²SCAN+rVV10": 1.26, "PBEsol": 1.37, "RPBE": 1.42}}, "from H₂O, leaving H₂": {"static": {"r²SCAN": 3.72, "r²SCAN+rVV10": 3.75, "PBEsol": 4.0, "RPBE": 3.78}, "with zero-point energies": {"r²SCAN": 3.47, "r²SCAN+rVV10": 3.5, "PBEsol": 3.75, "RPBE": 3.54}}}, "binding energy, eV": {"static": {"r²SCAN": 0.38, "r²SCAN+rVV10": 0.49, "PBEsol": 0.62, "RPBE": 0.34}, "with zero-point energies": {"r²SCAN": 0.4, "r²SCAN+rVV10": 0.5, "PBEsol": 0.64, "RPBE": 0.36}}, "agreement": "r²SCAN, r²SCAN+rVV10, PBEsol and RPBE put the static binding energy from 0.34 to 0.62 eV, a spread of 74% of r²SCAN's value.", "log₁₀ of the vacancies per host atom that would trap half of the guests": {"100 °C": {"r²SCAN": -6.1, "r²SCAN+rVV10": -7.5, "PBEsol": -9.4, "RPBE": -5.6}, "400 °C": {"r²SCAN": -3.8, "r²SCAN+rVV10": -4.6, "PBEsol": -5.6, "RPBE": -3.5}, "800 °C": {"r²SCAN": -2.7, "r²SCAN+rVV10": -3.2, "PBEsol": -3.9, "RPBE": -2.5}}, "log₁₀ of the solubility in this form, with vacancies in equilibrium": {"under O₂": {"100 °C": {"r²SCAN": -20.0, "r²SCAN+rVV10": -20.4, "PBEsol": -21.8, "RPBE": -22.6}, "400 °C": {"r²SCAN": -12.6, "r²SCAN+rVV10": -12.8, "PBEsol": -13.6, "RPBE": -14.0}, "800 °C": {"r²SCAN": -9.0, "r²SCAN+rVV10": -9.2, "PBEsol": -9.7, "RPBE": -9.9}}, "under H₂O and H₂": {"100 °C": {"r²SCAN": -48.3, "r²SCAN+rVV10": -48.7, "PBEsol": -52.2, "RPBE": -49.3}, "400 °C": {"r²SCAN": -27.1, "r²SCAN+rVV10": -27.3, "PBEsol": -29.2, "RPBE": -27.7}, "800 °C": {"r²SCAN": -17.1, "r²SCAN+rVV10": -17.2, "PBEsol": -18.4, "RPBE": -17.5}}}, "in r²SCAN": {"form": "The guest lies 1.27 Å from the nearest site, which is one of Au. Site with no atom of its own within 0.7 Å: Au (1.3 Å from the guest).", "guest's nearest atoms' distances, Å": {"Au": [2.17, 2.17, 2.17]}, "guest's Bader charge, e": -0.81, "guest's Bader volume, Å³": 11.6, "quanta of the guest's vibrations, meV": [34, 38, 38], "relaxation volume, Å³": -1.3, "strain energy of the fixed cell, eV": 0.0, "atoms around the guest (x y z from it, Å)": "Au 1.40 -1.40 -0.87; Au -0.87 -1.40 1.40; Au 1.40 0.87 1.40; Au -2.79 -1.31 -0.74; Au 1.31 2.79 -0.74; Au -0.74 -1.31 -2.79; Au 1.31 0.74 -2.79; Au -0.74 2.79 1.31; Au -2.79 0.74 1.31"}}}, "run_times": ["a perfect crystal, relaxed in r²SCAN in VASP, 3 runs (1 atoms): 52 to 102 s each on 32 vCPUs (AMD EPYC).", "a perfect crystal, relaxed in PBEsol in VASP, 2 runs (1 atoms): 42 to 45 s each on 32 vCPUs (AMD EPYC).", "a perfect crystal, relaxed in RPBE in VASP, 2 runs (1 atoms): 50 to 63 s each on 32 vCPUs (AMD EPYC).", "a perfect crystal, relaxed in r²SCAN+rVV10 in VASP, 2 runs (1 atoms): 89 to 118 s each on 32 vCPUs (AMD EPYC).", "a reference gas, relaxed in r²SCAN in VASP, with its vibrations, 3 runs (2 to 3 atoms): 197 to 478 s each on 16 vCPUs (AMD EPYC).", "a reference gas, relaxed in PBEsol in VASP, with its vibrations, 3 runs (2 to 3 atoms): 195 to 297 s each on 16 vCPUs (AMD EPYC, Intel Xeon).", "a reference gas, relaxed in RPBE in VASP, with its vibrations, 3 runs (2 to 3 atoms): 90 to 297 s each on 16 vCPUs (AMD EPYC, Intel Xeon).", "a reference gas, relaxed in r²SCAN+rVV10 in VASP, with its vibrations, 3 runs (2 to 3 atoms): 550 to 1,077 s each on 16 vCPUs (AMD EPYC).", "single points in r²SCAN and r²SCAN+rVV10 in VASP, with Bader charges by critic2, and r²SCAN's levels on the fine mesh, 5 runs (107 to 109 atoms): 1,828 to 3,390 s each on 32 vCPUs (AMD EPYC, Intel Xeon).", "a PBEsol single point in VASP, on the coarse mesh, 5 runs (107 to 109 atoms): 566 to 1,094 s each on 16 vCPUs (AMD EPYC, Intel Xeon).", "a RPBE single point in VASP, on the coarse mesh, 5 runs (107 to 109 atoms): 632 to 1,129 s each on 16 vCPUs (AMD EPYC, Intel Xeon).", "a search for forms and paths with the learned potential PET-MAD-S 1.6, which only proposes structures (109 atoms): 411 s on 8 vCPUs (AMD EPYC).", "a search for forms and paths with the learned potential PET-OMat-S 1.0, which only proposes structures (109 atoms): 277 s on 8 vCPUs (AMD EPYC).", "the choice of the next runs, with any further paths from the learned potential PET-MAD-S 1.6, 3 runs: 2 to 3 s each on 4 vCPUs (AMD EPYC, Intel Xeon).", "a r²SCAN single point in VASP, to screen a proposed structure, 7 runs (108 to 109 atoms): 558 to 1,605 s each on 16 vCPUs (AMD EPYC, Intel Xeon).", "a r²SCAN relaxation in VASP, with the guest's force constants, 3 runs (108 to 109 atoms): 1,810 to 3,955 s each on 32 vCPUs (AMD EPYC, Intel Xeon).", "a r²SCAN search for a saddle in VASP, with the guest's force constants and a descent to its ends (109 atoms): 5,679 s on 32 vCPUs (Intel Xeon).", "PBEsol single points in VASP, with and without spin, 3 runs (108 to 109 atoms): 2,129 to 5,651 s each on 16 vCPUs (AMD EPYC).", "a search for single sites' forms with the learned potential PET-MAD-S 1.6, which only proposes structures (107 atoms): 309 s on 4 vCPUs (AMD EPYC).", "a search for single sites' forms with the learned potential PET-OMat-S 1.0, which only proposes structures (107 atoms): 146 s on 4 vCPUs (AMD EPYC).", "a r²SCAN relaxation in VASP (107 atoms): 1,010 s on 32 vCPUs (Intel Xeon).", "a search for the guest's forms at a vacancy with the learned potential PET-MAD-S 1.6, which only proposes structures (108 atoms): 361 s on 8 vCPUs (Intel Xeon).", "a search for the guest's forms at a vacancy with the learned potential PET-OMat-S 1.0, which only proposes structures (108 atoms): 189 s on 8 vCPUs (AMD EPYC)."]}